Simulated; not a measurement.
{"material": "Ia-3 Dy₂O₃(110) on Fm-3m ZrO₂(110)", "family": "junctions of semiconductors and insulators", "design": {"substrate": "ZrO2 Fm-3m", "film": "Dy2O3", "fit": 1}, "method": "One abrupt interface between two stoichiometric slabs in vacuum, at 0 K, with the film strained to the substrate. Indices are on the axes of each space group's standard setting. Each crystal was relaxed beforehand in r²SCAN+rVV10 in VASP. The learned potential PET-MAD ranked its faces and endings, and with D3 chose the arrangement, and but for magnetic metals and some other magnets set the film's thinning and inner displacements and each slab's far face, which DFT holds as they are. r²SCAN+rVV10 in our DFT code (PAW, 480 eV, dipole correction) relaxed up to 6 Å on each side of the interface, and the same atoms of each slab alone, for up to three pairs of endings. The values are those of the pair with the highest work of separation less the cost of its two cuts, which is the potential's less what the bare slabs gain in DFT. Band edges are those of the unstrained bulk crystals in HSE06, plus any spin–orbit shift from r²SCAN in VASP, lined up by the atoms' potentials in each slab's middle, and followed to the interface along any field there.", "check_against_measurements": {"summary": "The valence offsets were compared with published measurements on 103 pairs, whatever face was measured, and the conduction offsets on 40, many of them derived from measured gaps. They were 0.91 and 0.93 eV off (root mean square). Half of the valence offsets were within 0.38 eV, but 19 missed by over 1 eV, and the worst by 3.9 eV. Sorted afterwards, those with a face that is said to be made neutral by a partly filled plane, or with a warning of a field, did no better than predicting no change, and those with a gap of over 6 eV were about 1.2 eV off. The work and the dipole are unchecked. About a fifth of the library was added after this comparison: most of its magnets, ordered alloys and semimetals, every crystal of over 24 atoms, and those with Pr, Nd or a noble gas.", "properties": {"valence offset": {"bar": "missed, with a mean error in a change of 0.92 eV, against a bar of 0.35 and 1.76 for predicting no change", "least_change_taken_as_resolved": "0.95 eV"}, "conduction offset": {"bar": "missed, with a mean error in a change of 0.70 eV, against a bar of 0.35 and 1.42 for predicting no change", "least_change_taken_as_resolved": "0.95 eV"}}}, "known_limit": "Where our DFT code holds a lanthanide's 4f shell in the core, it uses pslibrary's PAW files with an added f projector. That projector was set by agreement with VASP, so a repeat in VASP isn't wholly independent. Our DFT code often warns that a k-mesh, which is shifted off Γ, lacks the crystal's symmetry. For 107 bulk crystals with that warning, the HSE06 gaps were within 0.1 eV of VASP's. Its effect on the slabs is untested.", "warnings": ["The 4f electrons of Dy are held in the core, as for a trivalent atom, by pslibrary's PAW files with an added f projector that was set by agreement with VASP.", "Only those faces of Dy₂O₃ that have small cells were tried, so it may have one of lower energy.", "Nothing tests how far the two crystals would react in time, or whether this interface could be grown. Other faces, endings or oxygen contents can give very different values."], "substrate": {"formula": "ZrO2", "space_group": "Fm-3m", "lattice_lengths_A": [5.081, 5.081, 5.081], "face": "(110)", "cells_in_the_ending": 1, "outer_planes_before_relaxing": "ZrO₂, ZrO₂ at 1.8 Å", "on_the_relaxed_bare_face": "each element's outermost atom lies at a depth of 0.0 Å for O and 0.3 Å for Zr", "hse06_gap_eV": 5.0, "r2scan_rvv10_gap_without_spin_orbit_coupling_eV": 3.89, "spin_orbit_coupling_included": true, "bare_ionisation_energy_eV": 6.53, "bare_electron_affinity_eV": 1.54}, "film": {"formula": "Dy2O3", "space_group": "Ia-3", "lattice_lengths_A": [10.57, 10.57, 10.57], "face": "(110)", "cells_in_the_ending": 1, "outer_planes_before_relaxing": "DyO₃, Dy₃O₂ at 0.4 Å, O at 0.6 Å, Dy₃O₃ at 2.1 Å", "on_the_relaxed_bare_face": "each element's outermost atom lies at a depth of 0.0 Å for O and 0.1 Å for Dy", "note": "The lattice lengths are the unstrained crystal's, and the bare levels the strained film's.", "hse06_gap_eV": 5.49, "r2scan_rvv10_gap_without_spin_orbit_coupling_eV": 4.43, "spin_orbit_coupling_included": true, "bare_ionisation_energy_eV": 6.04, "bare_electron_affinity_eV": 0.55}, "fit": "1 cell of Dy₂O₃(110) on 4 of ZrO₂(110), with [1-11] along [1-1-1], in 73.0 Å² and 232 atoms; the film is strained by −3.9% and −3.9% in the plane and +3.7% along its normal", "values": {"valence_offset_eV": -0.46, "conduction_offset_eV": 0.04, "work_of_separation_J_per_m2": 3.28, "shortest_distance_across_A": 2.09, "interface_dipole_eV": -0.95, "alignment": "between types I and II, as the two conduction edges are nearly level"}, "standard_errors": {"work_of_separation_J_per_m2": 0.01, "valence_offset_eV": 0.03, "conduction_offset_eV": 0.03, "interface_dipole_eV": 0.14, "shortest_distance_across_A": 0.02}, "definitions": {"valence_offset_eV": "The film's valence edge less the substrate's.", "conduction_offset_eV": "The film's conduction edge less the substrate's.", "work_of_separation_J_per_m2": "The energy to part the interface into two relaxed slabs, with the film still strained.", "shortest_distance_across_A": "The shortest distance between an atom of the substrate and one of the film.", "interface_dipole_eV": "How far joining raises the film's levels against the substrate's, from where a common vacuum level puts them.", "standard_errors": "Rough allowances for tied endings, a field in a slab, charge in r²SCAN's bands or a semimetal's gap on the k-mesh. They aren't statistical, and leave out the method's own error."}, "search": ["the learned potential PET-MAD, with D3's dispersion, relaxed 32 placings of 2 pairs of endings, and has a work of separation of 3.29 J/m² for this one", "ZrO₂ ends, before relaxing and in one cell of its face, in ZrO₂, ZrO₂ at 1.8 Å", "Dy₂O₃ ends, before relaxing and in one cell of its face, in DyO₃, Dy₃O₂ at 0.4 Å, O at 0.6 Å, Dy₃O₃ at 2.1 Å", "the potential has no spin, and was given Y in place of Dy"], "other_endings": ["in the same DFT with Dy₂O₃ ending in Dy₃O₃, DyO₃ at 0.4 Å, DyO₃ at 1.9 Å, Dy₃O₂ at 2.2 Å, which ranks 0.02 J/m² behind: valence offset −0.51 eV, conduction offset −0.01 eV, dipole −1.23 eV and work of separation 3.26 J/m², with a bare ionisation energy of 5.81 eV for Dy₂O₃ and O–Zr nearest across (its joined cell's furthest atom, of O, moved 0.35 Å)", "another pair of endings ties with the first, in this ranking or in the potential's alone, so its values could have come first"], "bonding": "shortest distance across 2.09 Å (O–Zr, the film's atom first); contacts within 1.17 times their covalent radii and 0.7 Å of both atoms' shortest: O–Zr 8.2 per nm² at 2.09–2.31 Å, Dy–O 11.0 per nm² at 2.17–2.38 Å", "structure": {"cell_A": [[7.185, 5.081, 0.0], [-7.185, 5.081, 0.0], [0.0, 0.0, 51.2]], "symbols": "Zr O O Zr O O Zr O O Zr O O Zr O O Zr O O Zr O O Zr O O Zr O O Zr O O Zr O O Zr O O Zr O O Zr O O Zr O O Zr O O Zr O O Zr O O Zr O O Zr O O Zr O O Zr O O Zr O O Zr O O Zr O O Zr O O Zr O O Zr O O Zr O O Zr O O Zr O O Zr O O Zr O O Zr O O Zr O O Zr O O Zr O O Zr O O Zr O O Zr O O Zr O O Zr O O Zr O O Zr O O Dy O O O Dy Dy O O O Dy O Dy O O Dy Dy O O Dy O Dy O O O Dy Dy O O O Dy O Dy O O Dy Dy O O Dy O Dy O O O Dy Dy O O O Dy O Dy O O Dy Dy O O Dy O Dy O O O Dy Dy O O O Dy O Dy O O Dy Dy O O Dy O Dy O O O Dy Dy O O O Dy O Dy O O Dy Dy O O Dy O", "substrate_atoms": 132, "positions_from_the_learned_potential_A": [[-3.59, 5.08, 7.08], [-1.8, 6.31, 6.82], [5.39, 3.86, 6.82], [-1.79, 7.62, 8.47], [3.59, 3.8, 8.65], [-3.59, 6.35, 8.65], [-3.59, 5.08, 10.52], [-1.8, 6.35, 10.45], [5.39, 3.82, 10.45], [-1.8, 7.62, 12.24], [3.59, 3.81, 12.24], [-3.59, 6.35, 12.24], [-3.59, 5.08, 14.03], [-1.8, 6.35, 14.03], [-1.8, 8.89, 14.03], [-1.8, 7.62, 15.83], [3.59, 3.81, 15.83], [-3.59, 6.35, 15.83], [-3.59, 5.08, 17.63], [-1.8, 6.35, 17.63], [5.39, 3.81, 17.63], [-1.8, 7.62, 19.42], [3.59, 3.81, 19.42], [-3.59, 6.35, 19.42], [-3.56, 5.04, 21.18], [-1.85, 6.22, 21.27], [-1.7, 8.73, 21.24], [-1.81, 7.67, 23.1], [3.65, 3.98, 22.92], [-3.53, 6.54, 23.31], [-3.6, 5.0, 24.85], [-1.57, 6.24, 25.02], [5.12, 3.74, 25.01], [0.0, 10.16, 7.08], [-5.39, 6.31, 6.82], [1.8, 3.86, 6.82], [1.8, 2.54, 8.47], [0.0, 3.8, 8.65], [0.0, 1.27, 8.65], [7.18, 5.08, 10.52], [1.8, 1.27, 10.45], [1.8, 3.82, 10.45], [1.8, 2.54, 12.24], [0.0, 3.81, 12.24], [0.0, 1.27, 12.24], [0.0, 0.0, 14.03], [1.8, 1.27, 14.03], [1.8, 3.81, 14.03], [1.8, 2.54, 15.83], [0.0, 3.81, 15.83], [0.0, 1.27, 15.83], [0.0, 0.0, 17.63], [1.8, 1.27, 17.63], [1.8, 3.81, 17.63], [1.8, 2.54, 19.42], [0.0, 3.81, 19.42], [0.0, 1.27, 19.42], [7.16, 5.08, 21.25], [-5.26, 6.2, 21.26], [1.76, 3.66, 21.2], [1.82, 2.49, 23.03], [0.1, 3.96, 23.05], [0.0, 1.56, 22.64], [-0.02, 9.95, 25.11], [1.52, 1.13, 24.72], [2.05, 3.73, 24.84], [0.0, 5.08, 7.08], [1.8, 6.31, 6.82], [-5.39, 3.86, 6.82], [1.8, 7.62, 8.47], [0.0, 8.88, 8.65], [0.0, 6.35, 8.65], [-0.0, 5.08, 10.52], [1.8, 6.35, 10.45], [-5.39, 3.82, 10.45], [1.8, 7.62, 12.24], [-0.0, 8.89, 12.24], [0.0, 6.35, 12.24], [0.0, 5.08, 14.03], [1.8, 6.35, 14.03], [1.8, 8.89, 14.03], [1.8, 7.62, 15.83], [0.0, 8.89, 15.83], [0.0, 6.35, 15.83], [0.0, 5.08, 17.63], [1.8, 6.35, 17.63], [-5.39, 3.81, 17.63], [1.8, 7.62, 19.42], [0.0, 8.89, 19.42], [0.0, 6.35, 19.42], [0.02, 5.08, 21.21], [1.84, 6.21, 21.22], [1.67, 8.74, 21.26], [1.75, 7.7, 23.08], [-0.1, 9.09, 23.2], [-0.0, 6.52, 22.95], [0.02, 5.03, 24.73], [1.65, 6.25, 25.01], [1.87, 8.81, 24.84], [3.59, 5.08, 7.08], [5.39, 6.31, 6.82], [-1.8, 3.86, 6.82], [-1.79, 2.54, 8.47], [-3.59, 3.8, 8.65], [3.59, 6.35, 8.65], [3.59, 5.08, 10.52], [-1.8, 1.27, 10.45], [-1.8, 3.82, 10.45], [-1.8, 2.54, 12.24], [-3.59, 3.81, 12.24], [3.59, 6.35, 12.24], [3.59, 5.08, 14.03], [-1.8, 1.27, 14.03], [-1.8, 3.81, 14.03], [-1.8, 2.54, 15.83], [-3.59, 3.81, 15.83], [3.59, 6.35, 15.83], [3.59, 5.08, 17.63], [5.39, 6.35, 17.63], [-1.8, 3.81, 17.63], [-1.8, 2.54, 19.42], [-3.59, 3.81, 19.42], [3.59, 6.35, 19.42], [3.56, 5.04, 21.15], [5.27, 6.2, 21.21], [-1.74, 3.68, 21.22], [-1.77, 2.52, 22.99], [-3.66, 4.0, 22.95], [3.53, 6.55, 23.18], [3.59, 5.18, 24.73], [-1.61, 1.14, 24.71], [-1.87, 3.74, 24.67], [3.33, 4.9, 44.35], [-5.21, 4.07, 44.38], [-1.83, 3.32, 44.31], [1.58, 6.15, 44.34], [-0.0, 4.61, 44.14], [0.03, 9.84, 44.07], [-1.47, 6.13, 43.94], [1.93, 3.37, 44.01], [5.26, 3.96, 44.18], [-3.31, 4.93, 43.88], [-0.01, 1.18, 42.57], [1.98, 7.49, 42.68], [3.74, 5.97, 42.51], [-3.74, 6.5, 42.33], [-1.81, 7.55, 42.38], [-1.79, 2.46, 42.28], [0.15, 8.61, 42.26], [-0.13, 4.0, 42.02], [1.63, 2.53, 41.97], [-3.55, 3.76, 41.98], [6.99, 5.0, 40.58], [-1.59, 6.19, 40.5], [1.69, 6.68, 40.51], [5.09, 3.8, 40.46], [3.59, 5.4, 40.32], [-3.58, 5.3, 40.34], [2.11, 3.81, 40.2], [-1.68, 1.55, 40.18], [-5.59, 6.16, 40.16], [0.2, 5.04, 40.07], [-3.63, 3.79, 38.72], [-1.6, 7.62, 38.67], [0.15, 9.1, 38.63], [-0.15, 3.52, 38.46], [1.8, 7.56, 38.39], [1.79, 2.49, 38.4], [-3.45, 6.53, 38.33], [3.44, 6.03, 38.16], [-1.99, 2.43, 38.12], [0.03, 6.26, 38.07], [-3.79, 5.03, 36.73], [2.0, 3.88, 36.61], [-1.91, 8.48, 36.6], [1.49, 1.17, 36.57], [-0.0, 9.73, 36.46], [-0.0, 4.74, 36.46], [-1.49, 1.17, 36.34], [1.9, 8.48, 36.32], [-2.0, 3.88, 36.3], [3.79, 5.03, 36.18], [-0.04, 6.26, 34.84], [1.99, 2.43, 34.79], [-3.45, 6.03, 34.75], [3.44, 6.53, 34.59], [-1.8, 2.48, 34.52], [-1.8, 7.56, 34.52], [0.15, 3.52, 34.45], [-0.15, 9.1, 34.29], [1.6, 7.62, 34.24], [3.62, 3.79, 34.19], [-0.2, 5.02, 32.85], [5.6, 6.17, 32.74], [1.69, 1.57, 32.72], [-2.1, 3.8, 32.7], [-3.59, 5.4, 32.58], [3.59, 5.31, 32.58], [-5.08, 3.8, 32.47], [-1.69, 6.65, 32.44], [1.59, 6.17, 32.42], [-6.99, 5.02, 32.3], [3.56, 3.81, 30.95], [-1.6, 2.54, 30.9], [0.16, 4.02, 30.88], [-0.16, 8.6, 30.71], [1.81, 2.49, 30.66], [1.78, 7.56, 30.61], [3.74, 6.54, 30.55], [-3.74, 6.02, 30.43], [-2.0, 7.52, 30.38], [0.04, 1.18, 30.31], [3.4, 5.07, 28.92], [-5.22, 3.88, 28.84], [-1.84, 3.33, 28.8], [1.51, 6.27, 28.74], [0.02, 4.66, 28.72], [-0.02, 9.83, 28.71], [-1.5, 6.23, 28.62], [1.95, 3.38, 28.58], [5.16, 3.87, 28.56], [-3.37, 4.95, 28.48], [-0.04, 1.09, 26.98], [1.98, 7.53, 26.86], [3.72, 5.94, 26.78], [-3.74, 6.36, 26.73], [-1.87, 7.54, 26.81], [-1.77, 2.48, 26.56], [0.06, 8.6, 26.71], [-0.04, 4.06, 26.58], [1.63, 2.46, 26.56], [-3.52, 3.78, 26.61]], "relaxed_positions_A": [[-3.59, 5.08, 7.08], [-1.8, 6.31, 6.82], [5.39, 3.86, 6.82], [-1.79, 7.62, 8.47], [3.59, 3.8, 8.65], [-3.59, 6.35, 8.65], [-3.59, 5.08, 10.52], [-1.8, 6.35, 10.45], [5.39, 3.82, 10.45], [-1.8, 7.62, 12.24], [3.59, 3.81, 12.24], [-3.59, 6.35, 12.24], [-3.59, 5.08, 14.03], [-1.8, 6.35, 14.03], [-1.8, 8.89, 14.03], [-1.8, 7.62, 15.83], [3.59, 3.81, 15.83], [-3.59, 6.35, 15.83], [-3.59, 5.08, 17.63], [-1.8, 6.35, 17.63], [5.39, 3.81, 17.63], [-1.8, 7.62, 19.42], [3.59, 3.81, 19.42], [-3.59, 6.35, 19.42], [-3.56, 5.04, 21.19], [-1.84, 6.22, 21.26], [-1.71, 8.73, 21.24], [-1.81, 7.67, 23.11], [3.65, 3.98, 22.94], [-3.53, 6.52, 23.28], [-3.62, 5.01, 24.86], [-1.58, 6.24, 25.03], [5.12, 3.74, 25.02], [0.0, 10.16, 7.08], [-5.39, 6.31, 6.82], [1.8, 3.86, 6.82], [1.8, 2.54, 8.47], [0.0, 3.8, 8.65], [0.0, 1.27, 8.65], [7.18, 5.08, 10.52], [1.8, 1.27, 10.45], [1.8, 3.82, 10.45], [1.8, 2.54, 12.24], [0.0, 3.81, 12.24], [0.0, 1.27, 12.24], [0.0, 0.0, 14.03], [1.8, 1.27, 14.03], [1.8, 3.81, 14.03], [1.8, 2.54, 15.83], [0.0, 3.81, 15.83], [0.0, 1.27, 15.83], [0.0, 0.0, 17.63], [1.8, 1.27, 17.63], [1.8, 3.81, 17.63], [1.8, 2.54, 19.42], [0.0, 3.81, 19.42], [0.0, 1.27, 19.42], [7.17, 5.08, 21.25], [-5.26, 6.2, 21.25], [1.77, 3.66, 21.2], [1.83, 2.5, 23.03], [0.11, 3.95, 23.05], [0.01, 1.54, 22.67], [-0.02, 9.95, 25.12], [1.55, 1.12, 24.73], [2.04, 3.72, 24.85], [0.0, 5.08, 7.08], [1.8, 6.31, 6.82], [-5.39, 3.86, 6.82], [1.8, 7.62, 8.47], [0.0, 8.88, 8.65], [0.0, 6.35, 8.65], [-0.0, 5.08, 10.52], [1.8, 6.35, 10.45], [-5.39, 3.82, 10.45], [1.8, 7.62, 12.24], [0.0, 8.89, 12.24], [0.0, 6.35, 12.24], [0.0, 5.08, 14.03], [1.8, 6.35, 14.03], [1.8, 8.89, 14.03], [1.8, 7.62, 15.83], [0.0, 8.89, 15.83], [0.0, 6.35, 15.83], [0.0, 5.08, 17.63], [1.8, 6.35, 17.63], [-5.39, 3.81, 17.63], [1.8, 7.62, 19.42], [0.0, 8.89, 19.42], [0.0, 6.35, 19.42], [0.02, 5.09, 21.21], [1.83, 6.21, 21.22], [1.67, 8.74, 21.26], [1.75, 7.71, 23.09], [-0.09, 9.08, 23.21], [-0.01, 6.51, 22.96], [0.02, 5.03, 24.73], [1.66, 6.26, 25.0], [1.86, 8.81, 24.86], [3.59, 5.08, 7.08], [5.39, 6.31, 6.82], [-1.8, 3.86, 6.82], [-1.79, 2.54, 8.47], [-3.59, 3.8, 8.65], [3.59, 6.35, 8.65], [3.59, 5.08, 10.52], [-1.8, 1.27, 10.45], [-1.8, 3.82, 10.45], [-1.8, 2.54, 12.24], [-3.59, 3.81, 12.24], [3.59, 6.35, 12.24], [3.59, 5.08, 14.03], [-1.8, 1.27, 14.03], [-1.8, 3.81, 14.03], [-1.8, 2.54, 15.83], [-3.59, 3.81, 15.83], [3.59, 6.35, 15.83], [3.59, 5.08, 17.63], [5.39, 6.35, 17.63], [-1.8, 3.81, 17.63], [-1.8, 2.54, 19.42], [-3.59, 3.81, 19.42], [3.59, 6.35, 19.42], [3.56, 5.03, 21.16], [5.28, 6.19, 21.21], [-1.74, 3.68, 21.22], [-1.77, 2.52, 22.99], [-3.67, 3.99, 22.97], [3.53, 6.55, 23.17], [3.6, 5.19, 24.73], [-1.62, 1.14, 24.71], [-1.86, 3.74, 24.67], [3.33, 4.9, 44.34], [-5.21, 4.07, 44.37], [-1.83, 3.32, 44.3], [1.58, 6.15, 44.33], [-0.0, 4.61, 44.13], [0.03, 9.85, 44.06], [-1.47, 6.13, 43.93], [1.93, 3.37, 44.0], [5.26, 3.97, 44.17], [-3.31, 4.93, 43.87], [-0.01, 1.18, 42.56], [1.97, 7.49, 42.67], [3.74, 5.97, 42.5], [-3.74, 6.5, 42.32], [-1.81, 7.56, 42.37], [-1.79, 2.46, 42.27], [0.15, 8.62, 42.25], [-0.13, 4.0, 42.01], [1.63, 2.53, 41.96], [-3.55, 3.77, 41.97], [6.99, 5.01, 40.57], [-1.59, 6.19, 40.49], [1.69, 6.68, 40.5], [5.09, 3.81, 40.45], [3.59, 5.41, 40.31], [-3.58, 5.3, 40.33], [2.11, 3.81, 40.19], [-1.68, 1.56, 40.17], [-5.59, 6.16, 40.15], [0.2, 5.04, 40.06], [-3.63, 3.79, 38.71], [-1.61, 7.62, 38.66], [0.15, 9.1, 38.61], [-0.15, 3.52, 38.45], [1.8, 7.56, 38.38], [1.79, 2.49, 38.38], [-3.45, 6.54, 38.32], [3.44, 6.03, 38.15], [-1.99, 2.43, 38.11], [0.03, 6.26, 38.06], [-3.79, 5.03, 36.72], [2.0, 3.88, 36.6], [-1.91, 8.48, 36.59], [1.49, 1.17, 36.56], [-0.0, 9.73, 36.44], [-0.0, 4.74, 36.45], [-1.49, 1.17, 36.33], [1.9, 8.48, 36.31], [-2.01, 3.88, 36.29], [3.79, 5.03, 36.17], [-0.04, 6.26, 34.83], [1.99, 2.43, 34.78], [-3.45, 6.03, 34.74], [3.44, 6.53, 34.58], [-1.8, 2.48, 34.51], [-1.8, 7.57, 34.51], [0.15, 3.52, 34.44], [-0.15, 9.1, 34.28], [1.6, 7.62, 34.23], [3.62, 3.79, 34.18], [-0.2, 5.02, 32.84], [5.6, 6.17, 32.73], [1.69, 1.57, 32.71], [-2.1, 3.8, 32.69], [-3.59, 5.4, 32.57], [3.59, 5.31, 32.57], [-5.08, 3.8, 32.46], [-1.69, 6.65, 32.43], [1.58, 6.17, 32.41], [-6.99, 5.02, 32.29], [3.56, 3.81, 30.94], [-1.6, 2.53, 30.9], [0.16, 4.02, 30.87], [-0.16, 8.6, 30.7], [1.81, 2.49, 30.65], [1.78, 7.56, 30.61], [3.74, 6.54, 30.55], [-3.75, 6.02, 30.43], [-2.01, 7.52, 30.38], [0.04, 1.18, 30.31], [3.4, 5.07, 28.92], [-5.22, 3.87, 28.83], [-1.85, 3.33, 28.8], [1.51, 6.26, 28.74], [0.02, 4.65, 28.72], [-0.02, 9.82, 28.71], [-1.5, 6.23, 28.62], [1.96, 3.38, 28.58], [5.16, 3.87, 28.56], [-3.36, 4.94, 28.48], [-0.03, 1.09, 26.97], [1.98, 7.53, 26.87], [3.73, 5.94, 26.78], [-3.74, 6.35, 26.74], [-1.87, 7.54, 26.82], [-1.77, 2.48, 26.56], [0.05, 8.59, 26.71], [-0.04, 4.06, 26.59], [1.63, 2.46, 26.57], [-3.51, 3.79, 26.61]], "largest_force_eV_per_A": 0.059}, "notes_on_the_results": {"warnings": ["In the slab of Dy₂O₃, the elements' potentials have shifted from the bulk's by amounts that differ by 0.28 eV, and their mean places its edges."]}, "run_times": ["structure search with the learned potential PET-MAD and D3 (232 atoms): 623 s on 16 vCPUs (AMD EPYC).", "r²SCAN+rVV10 potentials and edges of a bulk crystal in our DFT code, 2 runs (3 to 40 atoms): 3 to 9 s each on 16 vCPUs (AMD EPYC).", "HSE06 band edges of a bulk crystal in our DFT code (3 atoms): 7 s on 16 vCPUs (Intel Xeon).", "HSE06 band edges of a bulk crystal in our DFT code (40 atoms): 116 s on 60 vCPUs (AMD EPYC).", "r²SCAN+rVV10 relaxation of a slab in our DFT code, 5 runs (100 to 232 atoms): 62 to 290 s each on 16 vCPUs (AMD EPYC, Intel Xeon).", "r²SCAN+rVV10 single point of a slab in our DFT code, 2 runs (232 atoms): 261 to 274 s each on 60 vCPUs (AMD EPYC, Intel Xeon).", "r²SCAN+rVV10 single point of a slab in our DFT code, 3 runs (100 to 132 atoms): 115 to 176 s each on 16 vCPUs (AMD EPYC)."]}